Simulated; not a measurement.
{"material": "R-3m KPrO₂(0001) on P-3m1 ZrS₂(0001)", "family": "junctions of semiconductors and insulators", "design": {"substrate": "ZrS2", "film": "KPrO2", "fit": 1}, "method": "One abrupt interface between two stoichiometric slabs in vacuum, at 0 K, with the film strained to the substrate. Indices are on the axes of each space group's standard setting. Each crystal was relaxed beforehand in r²SCAN+rVV10 in VASP. The learned potential PET-MAD ranked its faces and endings, and with D3 chose the arrangement, and but for magnetic metals and some other magnets set the film's thinning and inner displacements and each slab's far face, which DFT holds as they are. r²SCAN+rVV10 in our DFT code (PAW, 480 eV, dipole correction) relaxed up to 6 Å on each side of the interface, and the same atoms of each slab alone, for up to three pairs of endings. The values are those of the pair with the highest work of separation less the cost of its two cuts, which is the potential's less what the bare slabs gain in DFT. Band edges are those of the unstrained bulk crystals in HSE06, plus any spin–orbit shift from r²SCAN in VASP, lined up by the atoms' potentials in each slab's middle, and followed to the interface along any field there.", "check_against_measurements": {"summary": "The valence offsets were compared with published measurements on 103 pairs, whatever face was measured, and the conduction offsets on 40, many of them derived from measured gaps. They were 0.91 and 0.93 eV off (root mean square). Half of the valence offsets were within 0.38 eV, but 19 missed by over 1 eV, and the worst by 3.9 eV. Sorted afterwards, those with a face that is said to be made neutral by a partly filled plane, or with a warning of a field, did no better than predicting no change, and those with a gap of over 6 eV were about 1.2 eV off. The work and the dipole are unchecked. About a fifth of the library was added after this comparison: most of its magnets, ordered alloys and semimetals, every crystal of over 24 atoms, and those with Pr, Nd or a noble gas.", "properties": {"valence offset": {"bar": "missed, with a mean error in a change of 0.92 eV, against a bar of 0.35 and 1.76 for predicting no change", "least_change_taken_as_resolved": "0.95 eV"}, "conduction offset": {"bar": "missed, with a mean error in a change of 0.70 eV, against a bar of 0.35 and 1.42 for predicting no change", "least_change_taken_as_resolved": "0.95 eV"}}}, "warnings": ["The 4f electrons of Pr are held in the core, as for a trivalent atom, by pslibrary's PAW files with an added f projector that was set by agreement with VASP.", "In real KPrO₂, 4f levels can lie inside this gap, which may then be narrower by over 1 eV, with a higher valence edge, and neither code has them.", "Nothing tests how far the two crystals would react in time, or whether this interface could be grown. Other faces, endings or oxygen contents can give very different values."], "caution": "Some of these results are doubtful; see the notes after them.", "substrate": {"formula": "ZrS2", "space_group": "P-3m1", "lattice_lengths_A": [3.678, 3.678, 5.856], "face": "(0001)", "cells_in_the_ending": 1, "outer_planes_before_relaxing": "S, Zr at 1.4 Å, S at 2.9 Å", "on_the_relaxed_bare_face": "each element's outermost atom lies at a depth of 0.0 Å for S and 1.4 Å for Zr", "hse06_gap_eV": 1.67, "r2scan_rvv10_gap_without_spin_orbit_coupling_eV": 1.17, "spin_orbit_coupling_included": true, "bare_ionisation_energy_eV": 6.84, "bare_electron_affinity_eV": 5.17}, "film": {"formula": "KPrO2", "space_group": "R-3m", "lattice_lengths_A": [3.647, 3.647, 18.618], "face": "(0001)", "cells_in_the_ending": 2, "outer_planes_before_relaxing": "K, O₂ at 1.9 Å", "on_the_relaxed_bare_face": "each element's outermost atom lies at a depth of 0.0 Å for K, 1.5 Å for O and 2.7 Å for Pr", "note": "The lattice lengths are the unstrained crystal's, and the bare levels the strained film's.", "hse06_gap_eV": 5.02, "r2scan_rvv10_gap_without_spin_orbit_coupling_eV": 4.01, "spin_orbit_coupling_included": true, "bare_ionisation_energy_eV": 2.67, "bare_electron_affinity_eV": -2.35}, "fit": "2 cells of KPrO₂(0001) on 2 of ZrS₂(0001), with [11-20] along [11-20], in 23.4 Å² and 48 atoms; the film is strained by +0.9% and +0.9% in the plane and −0.5% along its normal", "values": {"valence_offset_eV": 0.69, "conduction_offset_eV": 4.04, "work_of_separation_J_per_m2": 0.46, "shortest_distance_across_A": 3.31, "interface_dipole_eV": -3.48, "alignment": "staggered (type II), with the lower conduction edge in ZrS₂ and the higher valence edge in KPrO₂"}, "standard_errors": {}, "definitions": {"valence_offset_eV": "The film's valence edge less the substrate's.", "conduction_offset_eV": "The film's conduction edge less the substrate's.", "work_of_separation_J_per_m2": "The energy to part the interface into two relaxed slabs, with the film still strained.", "shortest_distance_across_A": "The shortest distance between an atom of the substrate and one of the film.", "interface_dipole_eV": "How far joining raises the film's levels against the substrate's, from where a common vacuum level puts them."}, "search": ["the learned potential PET-MAD, with D3's dispersion, relaxed 32 placings, and has a work of separation of 0.95 J/m² for this one", "ZrS₂ ends, before relaxing and in one cell of its face, in S, Zr at 1.4 Å, S at 2.9 Å", "KPrO₂(0001) is made neutral by a partly filled outer plane, and ends, before relaxing and in 2 cells of its face, in K, O₂ at 1.9 Å", "the potential has no spin, and was given La in place of Pr"], "other_endings": [], "bonding": "shortest distance across 3.31 Å (K–S, the film's atom first); contacts within 1.17 times their covalent radii and 0.7 Å of both atoms' shortest: K–S 12.8 per nm² at 3.31–3.33 Å", "structure": {"cell_A": [[3.678, 0.0, 0.0], [0.0, 6.37, 0.0], [0.0, 0.0, 56.0]], "symbols": "S Zr S S Zr S S Zr S S Zr S S Zr S S Zr S S Zr S S Zr S K O O Pr Pr O O K K O O Pr Pr O O K K O O Pr Pr O O K", "substrate_atoms": 24, "positions_from_the_learned_potential_A": [[1.84, 1.05, 7.5], [3.67, 6.36, 8.94], [3.68, 2.12, 10.38], [1.84, 1.06, 13.3], [0.0, 0.0, 14.74], [3.68, 2.12, 16.18], [1.84, 1.06, 19.16], [0.0, 0.0, 20.6], [3.68, 2.12, 22.04], [1.82, 1.07, 24.95], [3.66, 6.37, 26.35], [3.66, 2.13, 27.85], [3.68, 4.24, 7.5], [1.84, 3.17, 8.94], [1.84, 5.3, 10.38], [3.68, 4.25, 13.3], [1.84, 3.19, 14.74], [1.84, 5.31, 16.18], [3.68, 4.25, 19.16], [1.84, 3.19, 20.6], [1.84, 5.31, 22.04], [3.66, 4.24, 24.95], [1.82, 3.19, 26.37], [1.82, 5.31, 27.84], [1.8, 0.69, 48.5], [1.8, 5.2, 46.73], [3.64, 1.82, 46.93], [1.79, 3.01, 45.78], [3.63, 6.18, 45.53], [1.8, 0.93, 44.39], [3.64, 4.0, 44.47], [3.63, 1.94, 42.56], [1.8, 5.13, 42.56], [3.64, 6.19, 40.68], [1.8, 3.0, 40.68], [3.63, 4.07, 39.47], [1.8, 0.88, 39.47], [3.63, 1.94, 38.27], [1.8, 5.13, 38.27], [1.8, 3.0, 36.39], [3.63, 6.19, 36.39], [1.8, 0.84, 34.65], [3.64, 4.13, 34.56], [1.8, 5.12, 33.21], [3.64, 1.95, 33.44], [1.8, 2.93, 32.31], [3.64, 6.3, 32.15], [1.82, 1.07, 30.36]], "relaxed_positions_A": [[1.84, 1.05, 7.5], [3.67, 6.36, 8.94], [3.68, 2.12, 10.38], [1.84, 1.06, 13.3], [0.0, 0.0, 14.74], [3.68, 2.12, 16.18], [1.84, 1.06, 19.16], [0.0, 0.0, 20.6], [3.68, 2.12, 22.04], [1.82, 1.06, 24.98], [3.66, 6.37, 26.4], [3.66, 2.13, 27.89], [3.68, 4.24, 7.5], [1.84, 3.17, 8.94], [1.84, 5.3, 10.38], [3.68, 4.25, 13.3], [1.84, 3.19, 14.74], [1.84, 5.31, 16.18], [3.68, 4.25, 19.16], [1.84, 3.19, 20.6], [1.84, 5.31, 22.04], [3.66, 4.24, 24.97], [1.82, 3.19, 26.41], [1.82, 5.31, 27.88], [1.8, 0.69, 48.55], [1.81, 5.2, 46.79], [3.64, 1.82, 46.98], [1.8, 3.01, 45.84], [3.64, 6.18, 45.59], [1.8, 0.93, 44.44], [3.64, 4.0, 44.53], [3.64, 1.94, 42.62], [1.8, 5.13, 42.62], [3.64, 6.19, 40.73], [1.8, 3.0, 40.73], [3.64, 4.06, 39.53], [1.8, 0.88, 39.53], [3.64, 1.94, 38.33], [1.8, 5.13, 38.33], [1.8, 3.0, 36.44], [3.64, 6.19, 36.44], [1.8, 0.82, 34.64], [3.64, 4.14, 34.53], [1.8, 5.12, 33.22], [3.64, 1.95, 33.47], [1.8, 2.92, 32.31], [3.64, 6.32, 32.14], [1.81, 1.07, 30.44]], "largest_force_eV_per_A": 0.02}, "notes_on_the_results": {"warnings": ["Alone, the slab of KPrO₂ has states deep in its gap, as a face that isn't fully reconstructed does. Its bare levels, the dipole and the work may therefore be far from a real surface's, and so may the line-up where the crystals hardly bond."]}, "run_times": ["structure search with the learned potential PET-MAD and D3 (48 atoms): 97 s on 16 vCPUs (AMD EPYC).", "r²SCAN+rVV10 potentials and edges of a bulk crystal in our DFT code, 2 runs (3 to 4 atoms): 7 to 11 s each on 16 vCPUs (AMD EPYC, Intel Xeon).", "HSE06 band edges of a bulk crystal in our DFT code (3 atoms): 8 s on 16 vCPUs (AMD EPYC).", "HSE06 band edges of a bulk crystal in our DFT code (4 atoms): 38 s on 16 vCPUs (AMD EPYC).", "r²SCAN+rVV10 relaxation of a slab in our DFT code, 3 runs (24 to 48 atoms): 18 to 132 s each on 16 vCPUs (AMD EPYC).", "r²SCAN+rVV10 single point of a slab in our DFT code, 3 runs (24 to 48 atoms): 8 to 99 s each on 16 vCPUs (AMD EPYC, Intel Xeon)."]}